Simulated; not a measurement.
{"material": "P-42₁c Pd₄Se(100) on F-43m GaAs(110)", "family": "metals on semiconductors and insulators", "design": {"substrate": "GaAs", "film": "Pd4Se", "fit": 1}, "method": "One abrupt interface between two stoichiometric slabs in vacuum, at 0 K, with the film strained to the substrate. Indices are on the axes of each space group's standard setting. Each crystal was relaxed beforehand in r²SCAN+rVV10 in VASP. The learned potential PET-MAD ranked its faces and endings, and with D3 chose the arrangement, and but for magnetic metals and some other magnets set the film's thinning and inner displacements and each slab's far face, which DFT holds as they are. r²SCAN+rVV10 in our DFT code (PAW, 480 eV, dipole correction) relaxed up to 6 Å on each side of the interface, and the same atoms of each slab alone, for up to three pairs of endings. The values are those of the pair with the highest work of separation less the cost of its two cuts, which is the potential's less what the bare slabs gain in DFT. That pair's bare film is then compared, by its shape, with a table, made once beforehand, of the substrates that this library's calculations relaxed for the same cut of its face. Here the most like of them lies clearly above the lowest in a cell that tiles this one, of those with no more paired anions. So the film is also started from that lowest slab, strained to fit, and relaxed and run in the same way as the search's. It ends 0.25 J/m² lower, so the work of separation, the film's bare levels and the dipole are that film's. Band edges are those of the unstrained bulk crystals in HSE06, plus any spin–orbit shift, lined up by the atoms' potentials in each slab's middle, and followed to the interface along any field there. The spin–orbit shifts of GaAs are from r²SCAN in VASP.", "check_against_measurements": {"summary": "The barriers were compared with published measurements on 249 pairs, whatever face was measured and with a pair's two barriers related by its measured gap, and were 0.45 eV off for electrons and 0.53 for holes (root mean square), with the largest misses on wide gaps. Their differences between two substrates under one metal beat predicting none, though for electrons only narrowly without the gaps of over 5 eV, but those between two metals on one substrate didn't: they were 0.44 eV off against 0.38, though 70% of those measured at 0.2 eV or more had the right sign. The works were compared with those of 62 pairs, mostly from liquid drops on ceramics or glass and then raised by 28% (the median by which the solid metals' calculated surface energies exceed their liquids' measured surface tensions), and were 0.76 J/m² too high on average, most of all on nitrides, SiC and diamond, and their differences were worse than predicting none (1.04 against 0.54 J/m²). The dipole is unchecked. Where two metals' barriers were calculated to differ by 0.65 eV or more, the measured difference was typically a third of that, so a ranking of metals is the calculation's, and may not hold in real contacts. The 25 electron barriers that were calculated at 0.6 eV or less, with 1.5 eV or more for holes, were 0.5 eV too low on average. About a fifth of the library was added after this comparison: most of its magnets, ordered alloys and semimetals, every crystal of over 24 atoms, and those with Pr, Nd or a noble gas. Eleven electron barriers with those metals, seven of them Cr's, were then 0.77 eV off, or 0.43 without Cr on BN, which was 2.2 eV too low. Three more were stopped unfinished.", "properties": {"electron barrier": {"bar": "missed, with an error in a change of substrate of 0.63 eV, against a bar of 0.40 and 1.31 for predicting no change", "least_change_taken_as_resolved": "0.65 eV"}, "hole barrier": {"bar": "missed, with an error in a change of substrate of 0.80 eV, against a bar of 0.40 and 1.71 for predicting no change", "least_change_taken_as_resolved": "0.8 eV"}}, "failed": {"a barrier's change between two metals on one substrate": "an error of 0.44 eV, against a bar of 0.40 and 0.38 for predicting no change", "work of separation": "an error in a change of 1.04 J/m², against a bar of 0.45 and 0.54 for predicting no change"}}, "known_limit": "Against measurements of liquid metals on crystals with a gap, this method's works of separation did worse than predicting no change. They are those of ideal, clean faces, and can be many times the measured ones, above all on diamond, SiC and nitrides. Our DFT code often warns that a k-mesh, which is shifted off Γ, lacks the crystal's symmetry. For 107 bulk crystals with that warning, the HSE06 gaps were within 0.1 eV of VASP's. Its effect on the slabs is untested.", "warnings": ["Nothing tests how far the two crystals would react in time, or whether this interface could be grown. Other faces, endings or oxygen contents can give very different values."], "caution": "Some of these results are doubtful; see the notes after them.", "substrate": {"formula": "GaAs", "space_group": "F-43m", "lattice_lengths_A": [5.65, 5.65, 5.65], "face": "(110)", "cells_in_the_ending": 1, "outer_planes_before_relaxing": "GaAs, GaAs at 2.0 Å", "on_the_relaxed_bare_face": "each element's outermost atom lies at a depth of 0.0 Å for As and 0.7 Å for Ga", "hse06_gap_eV": 1.31, "r2scan_rvv10_gap_without_spin_orbit_coupling_eV": 1.02, "spin_orbit_coupling_included": true, "bare_ionisation_energy_eV": 5.17, "bare_electron_affinity_eV": 3.86}, "film": {"formula": "Pd4Se", "space_group": "P-42_1c", "lattice_lengths_A": [5.255, 5.255, 5.677], "face": "(100)", "cells_in_the_ending": 1, "outer_planes_before_relaxing": "Pd, Pd₂ at 0.6 Å, Pd at 1.3 Å, Se at 2.0 Å", "on_the_relaxed_bare_face": "each element's outermost atom lies at a depth of 0.0 Å for Pd and 0.5 Å for Se", "note": "The lattice lengths are the unstrained crystal's, and the bare levels the strained film's.", "bare_work_function_eV": 5.05}, "fit": "3 cells of Pd₄Se(100) on 4 of GaAs(110), with [001] along [001], in 90.3 Å² and 171 atoms; the film is strained by +1.4% and −0.5% in the plane and −0.3% along its normal", "values": {"electron_barrier_eV": 0.6, "hole_barrier_eV": 0.7, "work_of_separation_J_per_m2": 2.1, "shortest_distance_across_A": 2.37, "interface_dipole_eV": 0.58}, "standard_errors": {}, "definitions": {"electron_barrier_eV": "The substrate's conduction edge less the Fermi level.", "hole_barrier_eV": "The Fermi level less the substrate's valence edge.", "work_of_separation_J_per_m2": "The energy to part the interface into two relaxed slabs, with the film still strained.", "shortest_distance_across_A": "The shortest distance between an atom of the substrate and one of the film.", "interface_dipole_eV": "How far joining raises the film's levels against the substrate's, from where a common vacuum level puts them."}, "search": ["the learned potential PET-MAD, with D3's dispersion, relaxed 32 placings of 2 pairs of endings, and has a work of separation of 2.23 J/m² for this one, against its own bare slabs", "GaAs ends, before relaxing and in one cell of its face, in GaAs, GaAs at 2.0 Å", "Pd₄Se ends, before relaxing and in one cell of its face, in Pd, Pd₂ at 0.6 Å, Pd at 1.3 Å, Se at 2.0 Å"], "other_endings": ["with Pd₄Se ending in Se, Pd at 0.7 Å, Pd₂ at 1.3 Å, Pd at 2.0 Å, the search's own cells rank 1.20 J/m² behind in the same DFT, and that pair was taken no further"], "bonding": "shortest distance across 2.37 Å (Pd–As, the film's atom first); contacts within 1.17 times their covalent radii and 0.7 Å of both atoms' shortest: Pd–As 14.4 per nm² at 2.37–2.94 Å, Pd–Ga 15.5 per nm² at 2.40–2.78 Å", "structure": {"cell_A": [[0.0, 5.65, 0.0], [-15.98, 0.0, 0.0], [0.0, 0.0, 50.4]], "symbols": "Ga As Ga As Ga As Ga As Ga As Ga As Ga As Ga As Ga As Ga As Ga As Ga As Ga As Ga As Ga As Ga As Ga As Ga As Ga As Ga As Ga As Ga As Ga As Ga As Ga As Ga As Ga As Ga As Ga As Ga As Ga As Ga As Ga As Ga As Ga As Ga As Ga As Ga As Ga As Ga As Ga As Ga As Ga As Ga As Ga As Ga As Ga As Ga As Se Pd Pd Pd Pd Se Pd Pd Pd Pd Se Pd Pd Pd Pd Se Pd Pd Pd Pd Se Pd Pd Pd Pd Se Pd Pd Pd Pd Se Pd Pd Pd Pd Se Pd Pd Pd Pd Se Pd Pd Pd Pd Se Pd Pd Pd Pd Se Pd Pd Pd Pd Se Pd Pd Pd Pd Se Pd Pd Pd Pd Se Pd Pd Pd Pd Se Pd Pd Pd Pd", "substrate_atoms": 96, "positions_from_the_learned_potential_A": [[-9.99, 2.42, 7.87], [-11.99, 1.23, 7.2], [-11.99, 0.01, 9.35], [-9.99, 4.25, 9.45], [-9.99, 2.81, 11.45], [-11.99, 1.39, 11.42], [-11.98, 0.0, 13.43], [-9.99, 4.24, 13.43], [-9.99, 2.82, 15.43], [-11.98, 1.41, 15.43], [-11.98, 0.0, 17.43], [-9.99, 4.24, 17.43], [-9.99, 2.82, 19.43], [-11.98, 1.41, 19.43], [-11.98, 0.0, 21.42], [-9.99, 4.24, 21.42], [-9.99, 2.82, 23.42], [-11.98, 1.41, 23.42], [-11.95, 5.65, 25.4], [-10.0, 4.21, 25.44], [-10.01, 2.81, 27.46], [-11.97, 1.37, 27.42], [-12.1, 0.11, 29.55], [-10.19, 4.06, 29.64], [-6.0, 2.42, 7.87], [-8.0, 1.23, 7.2], [-7.99, 0.01, 9.35], [-6.0, 4.25, 9.45], [-5.99, 2.81, 11.45], [-7.99, 1.39, 11.42], [-7.99, 0.0, 13.43], [-5.99, 4.24, 13.43], [-5.99, 2.82, 15.43], [-7.99, 1.41, 15.43], [-7.99, 0.0, 17.43], [-5.99, 4.24, 17.43], [-5.99, 2.82, 19.43], [-7.99, 1.41, 19.43], [-7.99, 0.0, 21.42], [-5.99, 4.24, 21.42], [-5.99, 2.82, 23.42], [-7.99, 1.41, 23.42], [-8.02, 5.6, 25.36], [-5.98, 4.29, 25.39], [-6.02, 2.84, 27.31], [-8.0, 1.39, 27.31], [-7.83, 0.41, 29.5], [-6.56, 3.74, 29.57], [-2.0, 2.42, 7.87], [-4.0, 1.23, 7.2], [-4.0, 0.01, 9.35], [-2.0, 4.25, 9.45], [-2.0, 2.81, 11.45], [-4.0, 1.39, 11.42], [-3.99, 0.0, 13.43], [-2.0, 4.24, 13.43], [-2.0, 2.82, 15.43], [-3.99, 1.41, 15.43], [-3.99, 0.0, 17.43], [-2.0, 4.24, 17.43], [-2.0, 2.82, 19.43], [-3.99, 1.41, 19.43], [-3.99, 0.0, 21.42], [-2.0, 4.24, 21.42], [-2.0, 2.82, 23.42], [-3.99, 1.41, 23.42], [-3.97, 0.03, 25.44], [-2.01, 4.23, 25.48], [-1.95, 2.89, 27.55], [-4.01, 1.47, 27.46], [-4.46, 0.76, 29.75], [-1.75, 3.84, 29.91], [-13.99, 2.42, 7.87], [-0.01, 1.23, 7.2], [-0.0, 0.01, 9.35], [-13.98, 4.25, 9.45], [-13.98, 2.81, 11.45], [-0.0, 1.39, 11.42], [-15.98, 0.0, 13.43], [-13.98, 4.24, 13.43], [-13.98, 2.82, 15.43], [0.0, 1.41, 15.43], [0.0, 0.0, 17.43], [-13.98, 4.24, 17.43], [-13.98, 2.82, 19.43], [-15.98, 1.41, 19.43], [-15.98, 0.0, 21.42], [-13.98, 4.24, 21.42], [-13.98, 2.82, 23.42], [0.0, 1.41, 23.42], [-0.02, 5.63, 25.41], [-13.97, 4.27, 25.37], [-13.99, 2.73, 27.22], [-0.01, 1.38, 27.42], [-15.37, 0.81, 29.73], [-13.97, 4.12, 29.23], [-9.59, 1.22, 43.2], [-10.82, 3.15, 42.36], [-11.48, 0.35, 41.94], [-8.86, 5.03, 41.75], [-8.24, 2.15, 41.4], [-6.93, 4.07, 40.6], [-10.72, 2.11, 39.86], [-10.27, 4.91, 39.32], [-7.59, 0.37, 39.17], [-8.11, 3.15, 38.65], [-9.55, 1.21, 37.95], [-10.98, 3.16, 37.28], [-11.52, 0.33, 36.74], [-8.85, 4.91, 36.54], [-8.35, 2.12, 35.95], [-6.86, 4.07, 35.37], [-10.86, 2.05, 34.59], [-10.16, 4.89, 34.07], [-7.46, 0.39, 33.87], [-7.53, 3.3, 33.16], [-9.31, 1.58, 32.85], [-11.26, 3.51, 31.73], [-11.46, 0.72, 31.85], [-8.96, 5.18, 31.47], [-8.38, 2.56, 30.66], [-14.92, 1.22, 43.2], [-0.17, 3.15, 42.36], [-0.83, 0.35, 41.94], [-14.19, 5.03, 41.75], [-13.56, 2.15, 41.4], [-12.26, 4.07, 40.6], [-0.07, 2.11, 39.86], [-15.6, 4.91, 39.32], [-12.91, 0.37, 39.17], [-13.43, 3.15, 38.65], [-14.88, 1.21, 37.95], [-0.33, 3.16, 37.28], [-0.86, 0.33, 36.74], [-14.18, 4.91, 36.54], [-13.61, 2.12, 36.06], [-12.15, 4.02, 35.32], [-0.09, 2.04, 34.76], [-15.6, 4.68, 34.01], [-12.99, 0.24, 34.05], [-13.41, 3.0, 33.38], [-14.98, 1.14, 32.87], [-0.02, 2.83, 31.32], [-0.8, 5.52, 31.46], [-13.91, 4.99, 31.49], [-13.4, 2.17, 30.58], [-4.27, 1.22, 43.2], [-5.5, 3.15, 42.36], [-6.16, 0.35, 41.94], [-3.53, 5.03, 41.75], [-2.91, 2.15, 41.4], [-1.6, 4.07, 40.6], [-5.4, 2.11, 39.86], [-4.95, 4.91, 39.32], [-2.26, 0.37, 39.17], [-2.78, 3.15, 38.65], [-4.22, 1.21, 37.95], [-5.66, 3.16, 37.28], [-6.19, 0.33, 36.74], [-3.52, 4.91, 36.54], [-2.97, 2.1, 36.02], [-1.55, 4.03, 35.39], [-5.39, 2.06, 34.73], [-4.92, 4.65, 33.87], [-2.18, 0.3, 33.96], [-2.45, 3.12, 33.35], [-4.19, 1.13, 32.9], [-5.38, 2.62, 31.32], [-6.18, 5.49, 31.28], [-3.49, 4.71, 31.29], [-2.61, 1.84, 30.97]], "relaxed_positions_A": [[-9.99, 2.42, 7.87], [-11.99, 1.23, 7.2], [-11.99, 0.01, 9.35], [-9.99, 4.25, 9.45], [-9.99, 2.81, 11.45], [-11.99, 1.39, 11.42], [-11.98, 0.0, 13.43], [-9.99, 4.24, 13.43], [-9.99, 2.82, 15.43], [-11.98, 1.41, 15.43], [-11.98, 0.0, 17.43], [-9.99, 4.24, 17.43], [-9.99, 2.82, 19.43], [-11.98, 1.41, 19.43], [-11.98, 0.0, 21.42], [-9.99, 4.24, 21.42], [-9.99, 2.82, 23.42], [-11.98, 1.41, 23.42], [-11.93, 5.57, 25.33], [-9.97, 4.18, 25.44], [-10.01, 2.81, 27.5], [-11.95, 1.34, 27.27], [-12.25, 0.47, 29.51], [-10.54, 3.92, 29.69], [-6.0, 2.42, 7.87], [-8.0, 1.23, 7.2], [-7.99, 0.01, 9.35], [-6.0, 4.25, 9.45], [-5.99, 2.81, 11.45], [-7.99, 1.39, 11.42], [-7.99, 0.0, 13.43], [-5.99, 4.24, 13.43], [-5.99, 2.82, 15.43], [-7.99, 1.41, 15.43], [-7.99, 0.0, 17.43], [-5.99, 4.24, 17.43], [-5.99, 2.82, 19.43], [-7.99, 1.41, 19.43], [-7.99, 0.0, 21.42], [-5.99, 4.24, 21.42], [-5.99, 2.82, 23.42], [-7.99, 1.41, 23.42], [-8.01, 5.61, 25.36], [-5.98, 4.29, 25.41], [-6.02, 2.91, 27.4], [-7.99, 1.43, 27.28], [-7.76, 0.39, 29.42], [-6.69, 3.7, 29.68], [-2.0, 2.42, 7.87], [-4.0, 1.23, 7.2], [-4.0, 0.01, 9.35], [-2.0, 4.25, 9.45], [-2.0, 2.81, 11.45], [-4.0, 1.39, 11.42], [-3.99, 0.0, 13.43], [-2.0, 4.24, 13.43], [-2.0, 2.82, 15.43], [-3.99, 1.41, 15.43], [-3.99, 0.0, 17.43], [-2.0, 4.24, 17.43], [-2.0, 2.82, 19.43], [-3.99, 1.41, 19.43], [-3.99, 0.0, 21.42], [-2.0, 4.24, 21.42], [-2.0, 2.82, 23.42], [-3.99, 1.41, 23.42], [-3.98, 0.06, 25.47], [-2.01, 4.24, 25.49], [-1.94, 2.94, 27.62], [-4.0, 1.52, 27.48], [-4.48, 0.81, 29.78], [-1.74, 3.87, 29.96], [-13.99, 2.42, 7.87], [-0.01, 1.23, 7.2], [-0.0, 0.01, 9.35], [-13.98, 4.25, 9.45], [-13.98, 2.81, 11.45], [-0.0, 1.39, 11.42], [-15.98, 0.0, 13.43], [-13.98, 4.24, 13.43], [-13.98, 2.82, 15.43], [0.0, 1.41, 15.43], [0.0, 0.0, 17.43], [-13.98, 4.24, 17.43], [-13.98, 2.82, 19.43], [-15.98, 1.41, 19.43], [-15.98, 0.0, 21.42], [-13.98, 4.24, 21.42], [-13.98, 2.82, 23.42], [0.0, 1.41, 23.42], [-0.03, 5.67, 25.45], [-13.99, 4.29, 25.35], [-13.93, 2.77, 27.2], [0.03, 1.45, 27.47], [-15.59, 1.02, 29.86], [-13.21, 3.79, 29.3], [-9.56, 1.24, 43.21], [-10.78, 3.17, 42.37], [-11.45, 0.37, 41.96], [-8.82, 5.04, 41.76], [-8.2, 2.17, 41.41], [-6.89, 4.09, 40.61], [-10.69, 2.13, 39.87], [-10.24, 4.93, 39.33], [-7.55, 0.39, 39.18], [-8.07, 3.17, 38.66], [-9.51, 1.23, 37.96], [-10.95, 3.18, 37.29], [-11.48, 0.35, 36.75], [-8.81, 4.93, 36.55], [-8.28, 2.1, 35.99], [-6.85, 4.07, 35.39], [-10.76, 2.13, 34.63], [-10.11, 4.87, 34.1], [-7.42, 0.34, 33.84], [-7.81, 3.21, 33.32], [-9.4, 1.3, 32.84], [-11.02, 2.99, 31.89], [-11.48, 0.11, 31.78], [-8.93, 4.98, 31.29], [-8.38, 2.33, 30.78], [-14.88, 1.24, 43.21], [-0.13, 3.17, 42.37], [-0.79, 0.37, 41.96], [-14.15, 5.04, 41.76], [-13.53, 2.17, 41.41], [-12.22, 4.09, 40.61], [-0.03, 2.13, 39.87], [-15.56, 4.93, 39.33], [-12.88, 0.39, 39.18], [-13.4, 3.17, 38.66], [-14.84, 1.23, 37.96], [-0.29, 3.18, 37.29], [-0.83, 0.35, 36.75], [-14.14, 4.93, 36.55], [-13.61, 2.14, 36.06], [-12.14, 4.05, 35.36], [-0.09, 2.09, 34.69], [-15.56, 4.76, 34.05], [-12.86, 0.36, 34.06], [-13.37, 3.21, 33.41], [-14.81, 1.14, 32.89], [-0.12, 2.86, 31.56], [-0.91, 5.54, 31.53], [-14.12, 4.97, 31.22], [-13.48, 2.06, 30.89], [-4.23, 1.24, 43.21], [-5.46, 3.17, 42.37], [-6.12, 0.37, 41.96], [-3.5, 5.04, 41.76], [-2.87, 2.17, 41.41], [-1.57, 4.09, 40.61], [-5.36, 2.13, 39.87], [-4.91, 4.93, 39.33], [-2.22, 0.39, 39.18], [-2.74, 3.17, 38.66], [-4.19, 1.23, 37.96], [-5.62, 3.18, 37.29], [-6.15, 0.35, 36.75], [-3.49, 4.93, 36.55], [-2.96, 2.12, 36.03], [-1.51, 4.04, 35.4], [-5.43, 2.07, 34.71], [-4.91, 4.68, 33.94], [-2.16, 0.33, 34.0], [-2.56, 3.17, 33.41], [-4.16, 1.12, 32.93], [-5.47, 2.64, 31.47], [-6.21, 5.56, 31.29], [-3.56, 4.72, 31.31], [-2.68, 1.9, 31.02]], "largest_force_eV_per_A": 0.046}, "notes_on_the_results": {"warnings": ["The crystals have begun to react or mix, and the values include that. These atoms have lost at least half of their shortest bonds to their own crystal, and are bonded to the other: 2 Ga of GaAs (from As to Pd) and 1 As of GaAs (from Ga to Pd).", "Alone, the slab of Pd₄Se has rearranged, moving an atom of Pd by 3.1 Å. Its bare levels are that slab's, and the work is measured against it.", "The joined cell is the search's own, and wasn't started again from the lower bare film, so it may not be the lowest. A lower one would have a higher work, and could have another line-up and dipole.", "The comparison with measurements had each search's own bare slabs and joined cell, so it doesn't test a work that is found this way."]}, "run_times": ["structure search with the learned potential PET-MAD and D3 (171 atoms): 240 s on 16 vCPUs (Intel Xeon).", "r²SCAN+rVV10 potentials and edges of a bulk crystal in our DFT code (2 atoms): 9 s on 16 vCPUs (Intel Xeon).", "HSE06 band edges of a bulk crystal in our DFT code (2 atoms): 11 s on 16 vCPUs (Intel Xeon).", "r²SCAN+rVV10 relaxation of a slab in our DFT code, 5 runs (75 to 171 atoms): 203 to 2,625 s each on 16 vCPUs (Intel Xeon).", "r²SCAN+rVV10 single point of a slab in our DFT code, 5 runs (75 to 171 atoms): 112 to 920 s each on 16 vCPUs (Intel Xeon).", "r²SCAN+rVV10 relaxation of the film that starts from the table's slab in our DFT code (75 atoms): 148 s on 16 vCPUs (Intel Xeon).", "r²SCAN+rVV10 single point of the film that starts from the table's slab in our DFT code (75 atoms): 249 s on 16 vCPUs (Intel Xeon).", "HSE06 band edges of GaAs, at listed points and over the zone, in our DFT code (2 atoms): 12 s on 16 vCPUs (AMD EPYC)."]}